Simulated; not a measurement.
{"formula": "Y2Pt6Sn", "space_group": "C2/m", "property": "orbital make-up of the electronic states", "method": {"name": "r²SCAN, with Löwdin's projections of the states", "program": "our DFT code", "known_error": "In our tests on 61 crystals, our DFT code and VASP agreed within 0.05 eV on a centre and 1 point on a share nine times in ten, but another choice of orbitals often changes a share by 10 to 60% of itself, and typically moves a centre by 0.1 eV, or by 0.3 for an early metal's d and 0.7 for a metal's p."}, "notes": ["Our DFT code projects the states on free atoms' orbitals, made orthogonal by Löwdin's method, and our own script averages over energy, so counts and shares are approximate.", "A shell's centre is the mean energy of the middle 80% of its filled states, over all its element's atoms, and its marks are the means around their 10% and 90% points. Its count includes its share of the bonds, so a formally empty shell has one too.", "Energies are from the Fermi level, and states are counted down to −12 eV, or −17 for Y 4d, Sn 5s and Sn 5p. A shell may have gaps between its marks, so its centre is a mean and needn't be a level. Weight in a distant band can pull a mark far out, and the centre too.", "Densities of states are of both spins, and are converged to about 5%, except beside narrow peaks and in dips. Those at the Fermi level are averaged over about 0.1 eV, so beside a steep edge they take in its tail.", "The rest of the states lies in shells that aren't named, such as most elements' outer s, or in no orbital, as between the atoms. Most metals' empty p shells aren't projected on, so their neighbours' counts and shares take in part of that weight.", "The d shell of Y is wide enough to take in part of the neighbours' states, so its weight in the filled states and at the Fermi level can be too high.", "These states are calculated without spin–orbit coupling, which would split Pt 5d and Sn 5p."], "values": {"filled_shells": {"Y 4d": {"electrons_per_atom": 1.9, "centre_eV": -3.18, "lower_mark_eV": -6.2, "upper_mark_eV": -0.7}, "Pt 5d": {"electrons_per_atom": 9.0, "centre_eV": -3.42, "lower_mark_eV": -5.5, "upper_mark_eV": -1.4}, "Sn 5s": {"electrons_per_atom": 1.3, "centre_eV": -9.05, "lower_mark_eV": -10.1, "upper_mark_eV": -3.2}, "Sn 5p": {"electrons_per_atom": 2.7, "centre_eV": -4.53, "lower_mark_eV": -7.0, "upper_mark_eV": -1.2}}, "states_at_the_fermi_level_per_eV_per_atom": 0.4, "mean_states_per_eV_per_atom_in_ranges_from_the_fermi_level": {"−1.5 to 0 eV": 0.63, "−0.3 to 0 eV": 0.51, "0 to 0.3 eV": 0.39, "0 to 1.5 eV": 0.42}, "shares_at_the_fermi_level_percent": {"Pt 5d": 47, "Y 4d": 17, "Sn 5p": 8, "Sn 5s": 2, "the rest": 25}, "states_at_the_fermi_level_per_eV_per_atom_of_its_element": {"Y 4d": 0.31, "Pt 5d": 0.28, "Sn 5s": 0.085, "Sn 5p": 0.29}}, "structure": {"cell": {"a": 9.7, "b": 5.649, "c": 6.394, "beta": 103.43}, "sites": [["Y", "4i", 0.356, 0, 0.1489], ["Pt", "4i", 0.1245, 0, 0.685], ["Pt", "8j", 0.1349, 0.2615, 0.3196], ["Sn", "2a", 0, 0, 0]], "relaxed_in": "r²SCAN", "starting_structure": "a guess, made by putting other elements into a known structure and scaling its cell"}, "ground_state": {"method": "r²SCAN", "program": "our DFT code", "energy_above_hull_meV_per_atom": 53, "magnetic_order": "none"}, "notes_on_the_results": {"notes": ["Within 1.5 eV of the Fermi level the density of states, per eV and atom and averaged over about 0.1 eV, is highest (1.09) at the lower end of that range. Within 1.5 eV of the Fermi level it is lowest (0.34) at +0.55 eV."]}, "run_times": {"this_property": ["Our DFT code, r²SCAN single point with density of states (9 atoms, 384 k-points, 2,156-point k-mesh for the density of states): 46 s on 16 vCPUs (AMD EPYC)."]}}